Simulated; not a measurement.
{"formula": "KBa3BiO6", "space_group": "R-3c", "property": "band gap", "method": {"name": "HSE06, without phonons or spin–orbit coupling, but for the values that name the coupling", "program": "dft", "known_error": "In our tests on 150 semiconductors to which it gave 1 to 4 eV, HSE06 missed the measured gap by 0.3 eV on average, and was up to about 1 eV too narrow in ionic ones."}, "notes": ["The change that spin–orbit coupling makes to the gap is from HSE06 made self-consistent with it.", "Coordinates of k are in the reciprocal axes of the conventional cell."], "structure": {"cell": {"a": 10.385, "c": 12.79}, "sites": [["K", "6a", 0, 0, 0.25], ["Ba", "18e", 0.3517, 0, 0.25], ["Bi", "6b", 0, 0, 0], ["O", "36f", 0.023, 0.1806, 0.4051]], "relaxed_in": "r²SCAN", "starting_structure": "a guess, made by putting other elements into another crystal's structure, and relaxing or resizing it with learned potentials"}, "values": {"band_gap_eV": 3.27, "gap_type": "indirect", "valence_top_at": "zone-boundary point k = (0, 0.5, 1)", "conduction_bottom_at": "Γ", "least_direct_gap_eV": 3.36, "least_direct_gap_at": "Γ", "band_gap_with_spin_orbit_eV": 3.29, "least_direct_gap_with_spin_orbit_eV": 3.38}, "ground_state": {"method": "r²SCAN", "program": "dft", "energy_above_hull_meV_per_atom": 0, "band_gap_eV": 2.28, "band_gap_with_spin_orbit_eV": 2.31, "magnetic_order": "none"}, "run_times": {"this_property": ["HSE06 single point with band energies, 2 runs (22 atoms, 3×3×3 k-mesh): 15 s (bands at 1 k-point) and 80 s (bands at 3 k-points) on 16 vCPUs.", "HSE06+SOC single point with band energies (22 atoms, 3×3×3 k-mesh, bands at 1 k-point): 3.5 min on 32 vCPUs (Intel Xeon).", "Together these used 2.3 vCPU-hours."]}}